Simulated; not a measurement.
{"title": "Ordered monolayers of R–SH (R = undec-10-enyl) on bare Co(0001)", "method": "Plane-wave PAW DFT in VASP 6.6.1, at 0 K with no vibrations. rev-vdW-DF2 relaxed the structures, and r²SCAN+rVV10, optB88-vdW and BEEF-vdW are single points on those. The three vdW-DFs use VASP's recommended PAW datasets at 500 eV, and r²SCAN+rVV10 harder ones at 600 eV. The single points have real-space projectors, a dipole correction and on a metal a finer mesh of k-points than the relaxations. Smearing is Gaussian, of 0.15 eV on a metal and otherwise 0.03, and energies are extrapolated to none. At each density, rigid molecules with extended chains were packed from random starts, the learned potential PET-MAD-S with D3 relaxed and varied the best of those, and DFT relaxed the lowest few. The free molecule is the lowest of up to four conformers, with its chain extended. The face is a ferromagnet, with collinear spins.", "known_errors": "This kind of calculation missed our marks against measured monolayers, each of which was compared at its measured density, or else at the one with the lowest energy per molecule. For 33 layers the change of work function was off by 0.5 to 0.6 eV (69 to 87%, by the functional), mostly too negative, which is about as poor as guessing one value. Only 8 of those were measured from a clean face, and there rev-vdW-DF2 was off by 0.4 eV (56%). The tilts of 22 were off by 23° (109%), mostly too large. The thicknesses of 13 were off by 18%, and the densities of 18 by 19%, both mostly too small. The energies are unchecked. A second, harder search of 55 random layers found a packing over 0.1 eV lower for 3 of them, by up to 0.3 eV (16%). It moved their changes of work function, which depend strongly on the packing, by about 0.14 eV (12%) on average, and by up to 1.6 eV. Finer k-points moved 16 layers' energies by at most 0.02 eV (0.3% on average). The layer is a perfect crystal with at most three molecules in its cell, on a flat face. So small a cell can space the heads unevenly, which overstates a layer's crowding. A real layer has disordered chains, domains and pinholes, and may rebuild the face, as thiolates do on Cu, Ag and Au by binding adatoms. The search started from the stated form of the head, with acidic protons free to move, so another form may be lower. No barrier to forming the layer, or to its falling apart, was calculated. The energies leave out the entropy that a gas loses on binding, and any solvent, so they don't by themselves say which density forms. ", "face": {"name": "bare Co(0001)", "made": "The slab was cut from the bulk crystal, with 4 atomic layers. The lowest 2 are held at the bulk's places. It keeps the lattice constants of r²SCAN+rVV10, and was relaxed again in each layer's own cell."}, "molecule": {"formula": "C₁₁H₂₂S", "smiles": "SCCCCCCCCCC=C", "R": "undec-10-enyl"}, "equation": "R–SH → RS* + ½ H₂", "notation": "* marks what is on the face, and a negative energy is downhill from the clean face and the gas. A tilt is from the face's normal, and the thickness runs from the clean face's highest atom to each molecule's highest, both other than H, and is averaged over the cell's molecules. The change of work function is that of the vacuum level over the face, against that under the slab. The change of moment is the whole cell's spin less the clean slab's, and is uncertain by about 0.2 μB, a third of a thiolate's.", "layers": [{"molecules_per_nm²": 5.44, "area_per_molecule_Å²": 18.4, "molecules_in_the_cell": 2, "k_points": "5×10, and 4×7 in r²SCAN+rVV10", "energy_of_the_equation_per_molecule_eV": {"rev-vdW-DF2": -2.52, "r²SCAN+rVV10": -2.52, "optB88-vdW": -2.82, "BEEF-vdW": -1.87}, "energy_per_area_in_rev-vdW-DF2_eV_per_nm²": -13.7, "change_of_work_function_eV": {"rev-vdW-DF2": -1.37, "r²SCAN+rVV10": -1.36, "optB88-vdW": -1.32, "BEEF-vdW": -1.17}, "change_of_moment_per_molecule_μB": {"rev-vdW-DF2": -0.5, "r²SCAN+rVV10": 0.0, "optB88-vdW": -0.5, "BEEF-vdW": -0.4}, "work_function_of_the_clean_slab_eV": {"rev-vdW-DF2": 5.23, "r²SCAN+rVV10": 5.12, "optB88-vdW": 5.24, "BEEF-vdW": 5.14}, "tilt_of_each_tail_degrees": [5, 21], "thickness_Å": 15.1, "gauche_bonds_within_the_cell's_tails": 0, "each_molecule's_bonds_to_the_face_Å": ["S–Co 2.20, S–Co 2.24, S–Co 2.36", "S–Co 2.22, S–Co 2.23"], "packings_relaxed_with_the_potential": 80, "DFT's_other_packings_above_it_eV_per_molecule": [0.11, 0.15]}, {"molecules_per_nm²": 4.76, "area_per_molecule_Å²": 21.0, "molecules_in_the_cell": 1, "k_points": "10×10, and 7×7 in r²SCAN+rVV10", "energy_of_the_equation_per_molecule_eV": {"rev-vdW-DF2": -2.53, "r²SCAN+rVV10": -2.54, "optB88-vdW": -2.82, "BEEF-vdW": -1.86}, "energy_per_area_in_rev-vdW-DF2_eV_per_nm²": -12.0, "change_of_work_function_eV": {"rev-vdW-DF2": -1.49, "r²SCAN+rVV10": -1.53, "optB88-vdW": -1.44, "BEEF-vdW": -1.3}, "change_of_moment_per_molecule_μB": {"rev-vdW-DF2": -0.7, "r²SCAN+rVV10": 0.0, "optB88-vdW": -0.7, "BEEF-vdW": -0.5}, "work_function_of_the_clean_slab_eV": {"rev-vdW-DF2": 5.22, "r²SCAN+rVV10": 5.09, "optB88-vdW": 5.24, "BEEF-vdW": 5.13}, "tilt_of_each_tail_degrees": [34], "thickness_Å": 13.4, "gauche_bonds_within_the_cell's_tails": 0, "each_molecule's_bonds_to_the_face_Å": ["S–Co 2.19, S–Co 2.20, S–Co 2.42"], "packings_relaxed_with_the_potential": 62, "DFT's_other_packings_above_it_eV_per_molecule": [0.03, 0.05]}, {"molecules_per_nm²": 3.81, "area_per_molecule_Å²": 26.3, "molecules_in_the_cell": 1, "k_points": "7×10, and 5×7 in r²SCAN+rVV10", "energy_of_the_equation_per_molecule_eV": {"rev-vdW-DF2": -2.55, "r²SCAN+rVV10": -2.54, "optB88-vdW": -2.81, "BEEF-vdW": -1.93}, "energy_per_area_in_rev-vdW-DF2_eV_per_nm²": -9.7, "change_of_work_function_eV": {"rev-vdW-DF2": -1.64, "r²SCAN+rVV10": -1.74, "optB88-vdW": -1.6, "BEEF-vdW": -1.48}, "change_of_moment_per_molecule_μB": {"rev-vdW-DF2": -0.6, "r²SCAN+rVV10": 0.1, "optB88-vdW": -0.5, "BEEF-vdW": -0.5}, "work_function_of_the_clean_slab_eV": {"rev-vdW-DF2": 5.22, "r²SCAN+rVV10": 5.12, "optB88-vdW": 5.23, "BEEF-vdW": 5.14}, "tilt_of_each_tail_degrees": [48], "thickness_Å": 11.3, "gauche_bonds_within_the_cell's_tails": 0, "each_molecule's_bonds_to_the_face_Å": ["S–Co 2.19, S–Co 2.24, S–Co 2.24"], "packings_relaxed_with_the_potential": 57, "DFT's_other_packings_above_it_eV_per_molecule": [0.0, 0.02]}], "between_the_densities": {"molecules_per_nm²_with_the_lowest_energy_per_molecule": {"rev-vdW-DF2": 3.81, "r²SCAN+rVV10": 3.81, "optB88-vdW": 4.76, "BEEF-vdW": 3.81}, "one_density_is_within_0.05_eV_of_the_lowest_in_every_method": true, "energy_of_each_added_molecule_eV": {"from 3.81 to 4.76 per nm²": {"rev-vdW-DF2": -2.5, "r²SCAN+rVV10": -2.5, "optB88-vdW": -2.9, "BEEF-vdW": -1.6}, "from 4.76 to 5.44 per nm²": {"rev-vdW-DF2": -2.4, "r²SCAN+rVV10": -2.4, "optB88-vdW": -2.8, "BEEF-vdW": -2.0}}, "note": "An added molecule's energy is a small difference between two layers, which magnifies their errors several times."}, "structure_of_one_layer": {"molecules_per_nm²": 4.76, "cell_Å": [[2.463, 4.267, 0.0], [-4.927, 0.0, 0.0], [0.0, 0.0, 42.0]], "atoms_Å": ["Co -2.46 1.42 1.00 held", "Co -1.23 0.71 3.00 held", "Co -2.45 1.41 5.03", "Co -1.24 0.69 7.01", "Co 0.00 1.42 1.00 held", "Co -3.69 0.71 3.00 held", "Co 0.00 1.42 5.05", "Co -3.68 0.70 6.97", "Co -1.23 3.56 1.00 held", "Co 0.00 2.84 3.00 held", "Co -1.22 3.55 5.03", "Co 0.01 2.88 7.01", "Co 1.23 3.56 1.00 held", "Co -2.46 2.84 3.00 held", "Co 1.23 3.56 5.02", "Co -2.46 2.84 6.93", "S -0.18 1.54 8.73", "C -1.23 2.01 10.20", "C -0.74 3.27 10.88", "C -1.46 3.51 12.21", "C -1.07 4.81 12.91", "C -1.74 4.98 14.27", "C -1.36 6.27 14.99", "C -2.02 6.41 16.36", "C -1.63 7.68 17.11", "C -2.27 7.77 18.51", "C -1.86 8.99 19.27", "C -1.18 8.98 20.42", "H -2.27 2.10 9.84", "H -1.17 1.13 10.88", "H 0.35 3.20 11.05", "H -0.90 4.13 10.20", "H -2.56 3.50 12.04", "H -1.26 2.65 12.89", "H 0.03 4.83 13.03", "H -1.32 5.67 12.26", "H -1.47 4.12 14.92", "H -2.84 4.93 14.15", "H -0.26 6.32 15.10", "H -1.64 7.14 14.36", "H -3.12 6.37 16.25", "H -1.76 5.53 16.98", "H -1.91 8.57 16.52", "H -0.53 7.72 17.22", "H -3.37 7.76 18.39", "H -2.01 6.86 19.08", "H -2.13 9.95 18.82", "H -0.89 8.04 20.90", "H -0.90 9.90 20.93"]}, "run_times": ["rev-vdW-DF2 relaxation of a molecule in VASP, with the learned potential PET-MAD-S choosing the steps, 4 runs (34 atoms): 273 to 756 s each on 32 vCPUs (AMD EPYC).", "single points of a molecule in VASP, in rev-vdW-DF2, optB88-vdW, BEEF-vdW (34 atoms): 406 s on 32 vCPUs (AMD EPYC).", "single points of a molecule in VASP, in r²SCAN+rVV10 (34 atoms): 473 s on 32 vCPUs (Intel Xeon).", "rev-vdW-DF2 relaxation of a molecule in VASP, with the learned potential PET-MAD-S choosing the steps (2 atoms): 160 s on 8 vCPUs (AMD EPYC).", "single points of a molecule in VASP, in rev-vdW-DF2, optB88-vdW, BEEF-vdW (2 atoms): 206 s on 8 vCPUs (AMD EPYC).", "single points of a molecule in VASP, in r²SCAN+rVV10 (2 atoms): 183 s on 8 vCPUs (AMD EPYC).", "search over packings with the learned potential PET-MAD-S and D3 (94 atoms): 811 s on 32 vCPUs (AMD EPYC).", "rev-vdW-DF2 relaxation in VASP, with the learned potential PET-MAD-S choosing the steps, 6 runs (53 to 94 atoms): 3,567 to 27,426 s each on 32 vCPUs (AMD EPYC, Intel Xeon).", "rev-vdW-DF2 relaxation in VASP, with the learned potential PET-MAD-S choosing the steps, 10 runs (16 to 49 atoms): 1,080 to 11,127 s each on 16 vCPUs (AMD EPYC).", "single points in VASP, in rev-vdW-DF2, optB88-vdW, BEEF-vdW, with spin, 8 runs (16 to 94 atoms): 2,452 to 11,817 s each on 32 vCPUs (AMD EPYC).", "single points in VASP, in r²SCAN+rVV10, with spin, 6 runs (16 to 94 atoms): 5,412 to 13,291 s each on 32 vCPUs (AMD EPYC).", "search over packings with the learned potential PET-MAD-S and D3, 2 runs (49 to 53 atoms): 194 to 249 s each on 16 vCPUs (AMD EPYC)."]}